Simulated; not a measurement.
{"material": "C2/m SrBi₂O₄(100) on R-3m RbSmO₂(10-14)", "family": "junctions of semiconductors and insulators", "design": {"substrate": "RbSmO2", "film": "SrBi2O4", "fit": 1}, "method": "One abrupt interface between two stoichiometric slabs in vacuum, at 0 K, with the film strained to the substrate. Indices are on the axes of each space group's standard setting. Each crystal was relaxed beforehand in r²SCAN+rVV10 in VASP. The learned potential PET-MAD ranked its faces and endings, and with D3 chose the arrangement, and but for magnetic metals and some other magnets set the film's thinning and inner displacements and each slab's far face, which DFT holds as they are. r²SCAN+rVV10 in our DFT code (PAW, 480 eV, dipole correction) relaxed up to 6 Å on each side of the interface, and the same atoms of each slab alone, for up to three pairs of endings. The values are those of the pair with the highest work of separation less the cost of its two cuts, which is the potential's less what the bare slabs gain in DFT. Band edges are those of the unstrained bulk crystals in HSE06, plus any spin–orbit shift from r²SCAN in VASP, lined up by the atoms' potentials in each slab's middle, and followed to the interface along any field there.", "check_against_measurements": {"summary": "The valence offsets were compared with published measurements on 103 pairs, whatever face was measured, and the conduction offsets on 40, many of them derived from measured gaps. They were 0.91 and 0.93 eV off (root mean square). Half of the valence offsets were within 0.38 eV, but 19 missed by over 1 eV, and the worst by 3.9 eV. Sorted afterwards, those with a face that is said to be made neutral by a partly filled plane, or with a warning of a field, did no better than predicting no change, and those with a gap of over 6 eV were about 1.2 eV off. The work and the dipole are unchecked. About a fifth of the library was added after this comparison: most of its magnets, ordered alloys and semimetals, every crystal of over 24 atoms, and those with Pr, Nd or a noble gas.", "properties": {"valence offset": {"bar": "missed, with a mean error in a change of 0.92 eV, against a bar of 0.35 and 1.76 for predicting no change", "least_change_taken_as_resolved": "0.95 eV"}, "conduction offset": {"bar": "missed, with a mean error in a change of 0.70 eV, against a bar of 0.35 and 1.42 for predicting no change", "least_change_taken_as_resolved": "0.95 eV"}}}, "known_limit": "Where our DFT code holds a lanthanide's 4f shell in the core, it uses pslibrary's PAW files with an added f projector. That projector was set by agreement with VASP, so a repeat in VASP isn't wholly independent. Our DFT code often warns that a k-mesh, which is shifted off Γ, lacks the crystal's symmetry. For 107 bulk crystals with that warning, the HSE06 gaps were within 0.1 eV of VASP's. Its effect on the slabs is untested.", "warnings": ["The 4f electrons of Sm are held in the core, as for a trivalent atom, by pslibrary's PAW files with an added f projector that was set by agreement with VASP.", "Nothing tests how far the two crystals would react in time, or whether this interface could be grown. Other faces, endings or oxygen contents can give very different values."], "substrate": {"formula": "RbSmO2", "space_group": "R-3m", "lattice_lengths_A": [3.572, 3.572, 19.51], "face": "(10-14)", "cells_in_the_ending": 1, "outer_planes_before_relaxing": "RbSmO, O at 0.5 Å, RbSmO at 2.8 Å", "on_the_relaxed_bare_face": "each element's outermost atom lies at a depth of 0.0 Å for Rb, 0.2 Å for O and 0.4 Å for Sm", "hse06_gap_eV": 4.88, "r2scan_rvv10_gap_without_spin_orbit_coupling_eV": 3.89, "spin_orbit_coupling_included": true, "bare_ionisation_energy_eV": 4.72, "bare_electron_affinity_eV": -0.17}, "film": {"formula": "SrBi2O4", "space_group": "C2/m", "lattice_lengths_A": [19.207, 4.337, 6.036], "face": "(100)", "cells_in_the_ending": 1, "outer_planes_before_relaxing": "BiO₂, Bi at 0.4 Å, O at 1.9 Å, O at 2.5 Å", "on_the_relaxed_bare_face": "each element's outermost atom lies at a depth of 0.0 Å for Bi, 0.3 Å for O and 3.0 Å for Sr", "note": "The lattice lengths are the unstrained crystal's, and the bare levels the strained film's.", "hse06_gap_eV": 3.53, "r2scan_rvv10_gap_without_spin_orbit_coupling_eV": 2.99, "spin_orbit_coupling_included": true, "bare_ionisation_energy_eV": 5.4, "bare_electron_affinity_eV": 1.87}, "fit": "3 cells of SrBi₂O₄(100) on 3 of RbSmO₂(10-14), with [011] along [20-2-1], in 82.5 Å² and 168 atoms; the film is strained by +3.9% and +1.2% in the plane and −1.7% along its normal", "values": {"valence_offset_eV": -0.22, "conduction_offset_eV": -1.57, "work_of_separation_J_per_m2": 0.46, "shortest_distance_across_A": 2.64, "interface_dipole_eV": 0.47, "alignment": "staggered (type II), with the lower conduction edge in SrBi₂O₄ and the higher valence edge in RbSmO₂"}, "standard_errors": {}, "definitions": {"valence_offset_eV": "The film's valence edge less the substrate's.", "conduction_offset_eV": "The film's conduction edge less the substrate's.", "work_of_separation_J_per_m2": "The energy to part the interface into two relaxed slabs, with the film still strained.", "shortest_distance_across_A": "The shortest distance between an atom of the substrate and one of the film.", "interface_dipole_eV": "How far joining raises the film's levels against the substrate's, from where a common vacuum level puts them."}, "search": ["the learned potential PET-MAD, with D3's dispersion, relaxed 32 placings, and has a work of separation of 0.52 J/m² for this one", "RbSmO₂ ends, before relaxing and in one cell of its face, in RbSmO, O at 0.5 Å, RbSmO at 2.8 Å", "SrBi₂O₄ ends, before relaxing and in one cell of its face, in BiO₂, Bi at 0.4 Å, O at 1.9 Å, O at 2.5 Å", "the potential has no spin, and was given Y in place of Sm"], "other_endings": [], "bonding": "shortest distance across 2.64 Å (O–Sm, the film's atom first); contacts within 1.17 times their covalent radii and 0.7 Å of both atoms' shortest: O–Sm 2.4 per nm² at 2.64–2.68 Å, O–Rb 2.4 per nm² at 3.07–3.31 Å, Bi–Rb 4.8 per nm² at 3.44–3.72 Å, Bi–Sm 1.2 per nm² at 3.63 Å", "structure": {"cell_A": [[0.0, 7.701, 0.0], [-10.716, 0.0, 0.0], [0.0, 0.0, 48.0]], "symbols": "O Rb Sm O O Rb Sm O O Rb Sm O O Rb Sm O O Rb Sm O O Rb Sm O O Rb Sm O O Rb Sm O O Rb Sm O O Rb Sm O O Rb Sm O O Rb Sm O O Rb Sm O O Rb Sm O O Rb Sm O O Rb Sm O O Rb Sm O O Rb Sm O O Rb Sm O O Rb Sm O O Rb Sm O Bi O O Bi O O Sr Sr O O Bi O O Bi Bi O O Bi O O Sr Sr O O Bi O O Bi Bi O O Bi O O Sr Sr O O Bi O O Bi Bi O O Bi O O Sr Sr O O Bi O O Bi Bi O O Bi O O Sr Sr O O Bi O O Bi Bi O O Bi O O Sr Sr O O Bi O O Bi", "substrate_atoms": 84, "positions_from_the_learned_potential_A": [[-5.36, 0.28, 7.0], [-7.14, 5.52, 6.75], [-7.15, 1.64, 7.24], [-5.36, 3.22, 7.35], [-7.14, 1.85, 9.4], [-5.35, 7.12, 9.62], [-5.36, 3.37, 9.6], [-7.14, 4.83, 9.89], [-5.36, 3.38, 11.92], [-7.14, 1.07, 12.16], [-7.14, 4.92, 12.16], [-5.36, 6.47, 12.4], [-3.57, 5.03, 14.53], [-5.36, 2.73, 14.77], [-5.36, 6.58, 14.77], [-7.14, 0.43, 15.01], [-5.36, 6.69, 17.15], [-7.14, 4.39, 17.38], [-7.14, 0.54, 17.38], [-5.36, 2.08, 17.62], [-3.56, 0.63, 19.64], [-5.35, 5.99, 19.93], [-5.36, 2.12, 19.94], [-7.14, 3.58, 20.18], [-5.35, 2.21, 22.2], [-7.11, 7.58, 22.58], [-7.14, 3.72, 22.43], [-5.37, 5.16, 22.53], [-1.79, 0.28, 7.0], [-3.56, 5.52, 6.75], [-3.58, 1.64, 7.24], [-1.79, 3.22, 7.35], [-3.57, 1.85, 9.4], [-1.78, 7.12, 9.62], [-1.79, 3.37, 9.6], [-3.57, 4.83, 9.89], [-1.79, 3.38, 11.92], [-3.57, 1.07, 12.16], [-3.57, 4.92, 12.16], [-1.79, 6.47, 12.4], [-0.0, 5.03, 14.53], [-1.79, 2.73, 14.77], [-1.79, 6.58, 14.77], [-3.57, 0.43, 15.01], [-1.79, 6.69, 17.15], [-3.57, 4.39, 17.38], [-3.57, 0.54, 17.38], [-1.79, 2.08, 17.62], [-0.0, 0.63, 19.65], [-1.82, 6.02, 19.94], [-1.8, 2.12, 19.92], [-3.58, 3.6, 20.16], [-1.77, 2.24, 22.18], [-3.53, 7.7, 22.7], [-3.58, 3.78, 22.4], [-1.79, 5.15, 22.55], [-8.93, 0.28, 7.0], [-10.71, 5.52, 6.75], [-0.0, 1.64, 7.24], [-8.93, 3.22, 7.35], [-0.0, 1.85, 9.4], [-8.93, 7.12, 9.62], [-8.93, 3.37, 9.6], [-0.0, 4.83, 9.89], [-8.93, 3.38, 11.92], [-10.72, 1.07, 12.16], [-10.72, 4.92, 12.16], [-8.93, 6.47, 12.4], [-7.14, 5.03, 14.53], [-8.93, 2.73, 14.77], [-8.93, 6.58, 14.77], [-10.72, 0.43, 15.01], [-8.93, 6.69, 17.15], [-10.72, 4.39, 17.38], [-10.72, 0.54, 17.38], [-8.93, 2.08, 17.62], [-7.15, 0.62, 19.65], [-8.91, 6.0, 19.95], [-8.91, 2.11, 19.93], [-10.71, 3.63, 20.13], [-8.95, 2.22, 22.19], [-0.05, 7.63, 22.58], [-10.71, 3.79, 22.29], [-8.91, 5.13, 22.59], [-1.0, 4.03, 41.25], [-9.57, 3.25, 40.98], [-10.48, 5.75, 40.93], [-8.32, 5.01, 40.91], [-1.41, 3.45, 39.36], [-1.16, 7.62, 38.9], [-9.71, 3.06, 38.22], [-2.49, 1.86, 37.81], [-0.31, 5.01, 37.14], [-0.08, 1.48, 36.63], [-0.33, 5.0, 35.13], [-8.88, 4.26, 35.04], [-2.66, 1.63, 35.01], [-4.08, 3.44, 34.73], [-9.49, 3.38, 31.88], [-0.2, 5.18, 31.61], [-8.26, 5.12, 31.57], [-2.53, 1.82, 31.48], [-2.78, 5.34, 29.98], [-2.59, 1.77, 29.47], [-0.35, 4.92, 28.82], [-0.32, 1.16, 28.48], [-8.75, 4.28, 27.62], [-1.58, 3.39, 27.25], [-1.69, 6.88, 25.78], [-10.23, 6.22, 25.77], [-0.43, 0.96, 25.69], [-1.75, 2.77, 25.33], [-4.57, 6.6, 41.25], [-2.42, 5.82, 40.98], [-3.34, 0.62, 40.93], [-1.18, 7.58, 40.91], [-4.98, 6.02, 39.36], [-4.74, 2.48, 38.9], [-2.56, 5.63, 38.22], [-6.06, 4.43, 37.81], [-3.88, 7.58, 37.14], [-3.65, 4.05, 36.63], [-3.9, 7.56, 35.13], [-1.74, 6.83, 35.04], [-6.23, 4.2, 35.01], [-7.65, 6.01, 34.73], [-2.35, 5.95, 31.88], [-3.77, 0.05, 31.61], [-1.12, 7.69, 31.57], [-6.1, 4.39, 31.48], [-6.35, 0.2, 29.98], [-6.13, 4.36, 29.48], [-3.97, 7.49, 28.81], [-3.88, 3.77, 28.43], [-1.72, 6.92, 27.77], [-4.97, 5.77, 27.23], [-5.23, 1.88, 25.43], [-3.08, 1.06, 25.46], [-3.95, 3.58, 24.98], [-5.4, 5.48, 25.21], [-8.14, 1.47, 41.25], [-6.0, 0.68, 40.98], [-6.91, 3.19, 40.93], [-4.75, 2.44, 40.91], [-8.55, 0.88, 39.36], [-8.31, 5.05, 38.9], [-6.13, 0.5, 38.22], [-9.63, 6.99, 37.81], [-7.45, 2.45, 37.14], [-7.22, 6.62, 36.63], [-7.47, 2.43, 35.13], [-5.31, 1.7, 35.04], [-9.8, 6.77, 35.01], [-0.51, 0.87, 34.73], [-5.92, 0.81, 31.88], [-7.34, 2.62, 31.61], [-4.69, 2.55, 31.57], [-9.67, 6.96, 31.48], [-9.92, 2.77, 29.98], [-9.71, 6.88, 29.47], [-7.49, 2.39, 28.83], [-7.43, 6.26, 28.42], [-5.29, 1.98, 27.45], [-8.62, 0.76, 27.4], [-8.85, 4.44, 25.6], [-6.68, 3.7, 25.01], [-7.56, 6.17, 25.65], [-8.98, 0.26, 25.51]], "relaxed_positions_A": [[-5.36, 0.28, 7.0], [-7.14, 5.52, 6.75], [-7.15, 1.64, 7.24], [-5.36, 3.22, 7.35], [-7.14, 1.85, 9.4], [-5.35, 7.12, 9.62], [-5.36, 3.37, 9.6], [-7.14, 4.83, 9.89], [-5.36, 3.38, 11.92], [-7.14, 1.07, 12.16], [-7.14, 4.92, 12.16], [-5.36, 6.47, 12.4], [-3.57, 5.03, 14.53], [-5.36, 2.73, 14.77], [-5.36, 6.58, 14.77], [-7.14, 0.43, 15.01], [-5.36, 6.69, 17.15], [-7.14, 4.39, 17.38], [-7.14, 0.54, 17.38], [-5.36, 2.08, 17.62], [-3.56, 0.63, 19.75], [-5.35, 6.03, 19.98], [-5.36, 2.16, 20.01], [-7.14, 3.7, 20.26], [-5.34, 2.27, 22.34], [-7.12, 7.66, 22.64], [-7.14, 3.82, 22.57], [-5.37, 5.34, 22.68], [-1.79, 0.28, 7.0], [-3.56, 5.52, 6.75], [-3.58, 1.64, 7.24], [-1.79, 3.22, 7.35], [-3.57, 1.85, 9.4], [-1.78, 7.12, 9.62], [-1.79, 3.37, 9.6], [-3.57, 4.83, 9.89], [-1.79, 3.38, 11.92], [-3.57, 1.07, 12.16], [-3.57, 4.92, 12.16], [-1.79, 6.47, 12.4], [0.0, 5.03, 14.53], [-1.79, 2.73, 14.77], [-1.79, 6.58, 14.77], [-3.57, 0.43, 15.01], [-1.79, 6.69, 17.15], [-3.57, 4.39, 17.38], [-3.57, 0.54, 17.38], [-1.79, 2.08, 17.62], [-0.0, 0.63, 19.75], [-1.81, 6.05, 19.97], [-1.8, 2.16, 19.99], [-3.58, 3.72, 20.24], [-1.78, 2.3, 22.33], [-3.54, 7.75, 22.75], [-3.57, 3.89, 22.53], [-1.79, 5.33, 22.69], [-8.93, 0.28, 7.0], [-10.71, 5.52, 6.75], [-0.0, 1.64, 7.24], [-8.93, 3.22, 7.35], [-0.0, 1.85, 9.4], [-8.93, 7.12, 9.62], [-8.93, 3.37, 9.6], [-0.0, 4.83, 9.89], [-8.93, 3.38, 11.92], [-10.72, 1.07, 12.16], [-10.72, 4.92, 12.16], [-8.93, 6.47, 12.4], [-7.14, 5.03, 14.53], [-8.93, 2.73, 14.77], [-8.93, 6.58, 14.77], [-10.72, 0.43, 15.01], [-8.93, 6.69, 17.15], [-10.72, 4.39, 17.38], [-10.72, 0.54, 17.38], [-8.93, 2.08, 17.62], [-7.15, 0.62, 19.75], [-8.91, 6.04, 19.99], [-8.92, 2.15, 20.0], [-10.71, 3.74, 20.23], [-8.95, 2.29, 22.33], [-0.05, 7.72, 22.65], [-10.71, 3.91, 22.45], [-8.91, 5.31, 22.76], [-1.01, 4.07, 41.35], [-9.57, 3.29, 41.08], [-10.49, 5.79, 41.03], [-8.32, 5.05, 41.01], [-1.41, 3.49, 39.46], [-1.17, 7.65, 39.0], [-9.71, 3.1, 38.32], [-2.49, 1.9, 37.91], [-0.31, 5.05, 37.24], [-0.08, 1.52, 36.73], [-0.33, 5.03, 35.23], [-8.88, 4.3, 35.14], [-2.66, 1.67, 35.1], [-4.08, 3.48, 34.83], [-9.5, 3.42, 31.98], [-0.2, 5.22, 31.71], [-8.27, 5.16, 31.67], [-2.53, 1.86, 31.58], [-2.78, 5.37, 30.08], [-2.59, 1.82, 29.58], [-0.35, 4.97, 28.9], [-0.32, 1.21, 28.55], [-8.76, 4.32, 27.74], [-1.55, 3.41, 27.36], [-1.69, 6.93, 25.86], [-10.24, 6.25, 25.92], [-0.44, 1.0, 25.78], [-1.76, 2.8, 25.43], [-4.58, 6.64, 41.35], [-2.43, 5.86, 41.08], [-3.35, 0.66, 41.03], [-1.18, 7.61, 41.01], [-4.98, 6.06, 39.46], [-4.74, 2.52, 39.0], [-2.57, 5.67, 38.32], [-6.07, 4.46, 37.91], [-3.88, 7.62, 37.24], [-3.66, 4.09, 36.73], [-3.91, 7.6, 35.23], [-1.74, 6.87, 35.14], [-6.23, 4.24, 35.1], [-7.65, 6.05, 34.83], [-2.35, 5.98, 31.98], [-3.78, 0.09, 31.71], [-1.13, 7.73, 31.67], [-6.1, 4.43, 31.58], [-6.35, 0.24, 30.08], [-6.13, 4.4, 29.59], [-3.98, 7.55, 28.89], [-3.88, 3.82, 28.5], [-1.73, 6.96, 27.87], [-4.98, 5.84, 27.36], [-5.23, 1.94, 25.55], [-3.09, 1.12, 25.59], [-3.96, 3.65, 25.17], [-5.41, 5.55, 25.34], [-8.15, 1.51, 41.35], [-6.0, 0.72, 41.08], [-6.92, 3.22, 41.03], [-4.75, 2.48, 41.01], [-8.56, 0.92, 39.46], [-8.31, 5.09, 39.0], [-6.14, 0.53, 38.32], [-9.64, 7.03, 37.91], [-7.46, 2.49, 37.24], [-7.23, 6.65, 36.73], [-7.48, 2.47, 35.23], [-5.31, 1.73, 35.14], [-9.81, 6.81, 35.1], [-0.51, 0.91, 34.83], [-5.93, 0.85, 31.98], [-7.35, 2.65, 31.71], [-4.7, 2.59, 31.67], [-9.67, 6.99, 31.58], [-9.92, 2.81, 30.08], [-9.7, 6.94, 29.58], [-7.49, 2.42, 28.92], [-7.43, 6.31, 28.5], [-5.29, 1.99, 27.58], [-8.63, 0.82, 27.48], [-8.85, 4.49, 25.72], [-6.67, 3.77, 25.16], [-7.56, 6.22, 25.8], [-9.0, 0.28, 25.59]], "largest_force_eV_per_A": 0.03}, "run_times": ["structure search with the learned potential PET-MAD and D3 (168 atoms): 415 s on 16 vCPUs (AMD EPYC).", "r²SCAN+rVV10 potentials and edges of a bulk crystal in our DFT code, 2 runs (4 to 14 atoms): 6 to 9 s each on 16 vCPUs (AMD EPYC, Intel Xeon).", "HSE06 band edges of a bulk crystal in our DFT code (4 atoms): 40 s on 16 vCPUs (AMD EPYC).", "HSE06 band edges of a bulk crystal in our DFT code (14 atoms): 13 s on 16 vCPUs (AMD EPYC).", "r²SCAN+rVV10 relaxation of a slab in our DFT code, 3 runs (84 to 168 atoms): 42 to 831 s each on 16 vCPUs (AMD EPYC, Intel Xeon).", "r²SCAN+rVV10 single point of a slab in our DFT code, 3 runs (84 to 168 atoms): 64 to 338 s each on 16 vCPUs (Intel Xeon)."]}